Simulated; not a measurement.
{"formula": "Zr3Rh2Ga4", "space_group": "P-6", "property": "Bader charges", "method": {"name": "r²SCAN, with Bader's analysis of the density", "program": "our DFT code", "known_error": "In our tests on over 100 crystals, our DFT code's and VASP's mean charges of an element differed by 0.01 e in the median, and by about 0.3 e at most, in perchlorates, where our DFT code's match a calculation with all the electrons."}, "notes": ["Sites are numbered by element in the order of the structure's list, and are given only where an element's atoms differ by 0.05 e or more.", "A Bader charge is not an oxidation state: in a salt it's usually smaller, and in an alloy it also counts how the atoms share the space.", "Our own script averages the atoms' charges, and gives any maximum of the density on a bond between two like atoms of a non-metal or metalloid to those atoms.", "Electrons between the atoms, as in an electride, count as an atom's unless the density has a maximum there."], "structure": {"cell": {"a": 6.818, "c": 3.844}, "sites": [["Zr", "3j", 0.008, 0.4114, 0], ["Rh", "1a", 0, 0, 0], ["Rh", "1d", "1/3", "2/3", 0.5], ["Ga", "1f", "2/3", "1/3", 0.5], ["Ga", "3k", 0.0054, 0.7515, 0.5]], "relaxed_in": "r²SCAN", "starting_structure": "a guess, made by putting other elements into another crystal's structure, and relaxing or resizing it with learned potentials"}, "values": {"mean_charges_e": {"Zr": 1.58, "Rh": -1.57, "Ga": -0.4}, "charges_of_unlike_sites_e": {"Rh1": -1.37, "Rh2": -1.77, "Ga1": -1.21, "Ga2": -0.13}, "mean_basin_volumes_Å3": {"Zr": 14.5, "Rh": 21.2, "Ga": 17.2}}, "ground_state": {"method": "r²SCAN", "program": "our DFT code", "energy_above_hull_meV_per_atom": 0, "magnetic_order": "none"}, "run_times": {"this_property": ["Our DFT code, r²SCAN single point with Bader charges (9 atoms, 832 k-points): 51 s on 4 vCPUs (AMD EPYC)."]}}